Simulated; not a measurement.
{"series": "The ideal strength of C49 crystals in tension along [1 0 0]", "what_changes": "the crystal", "about": "These values are gathered from the members' own records, and the series may have further members that aren't given here. A pair of members is compared in the methods that have both. The methods disagree on it if two put it in opposite orders, each by more than any stated margin, and it's otherwise too close to tell if one is within that margin. Signs are counted likewise. A percentage is null where the mean size is within the margin. Agreement between methods doesn't show that they're right.", "quantities": [{"quantity": "the peak stress, in GPa", "methods_and_checks": ["The ideal strength is the first peak of the true stress against the engineering strain, along a path that keeps the cell's periodicity and the symmetry that the load leaves. It is an upper bound for a crystal with no defects, and real ones usually fail far below it. Each functional followed its own path in VASP 6.6.1 (a patched build). On the cases calculated so far, the main method missed its check against published measurements, most of them taken from abstracts or at second hand: the limit in tension should be at least the strength of the best whiskers, nanowires and sheets, and was 2.4 times that at the median of 31 axes. But it was over 10% below in 5, mostly fcc metals along [1 1 0], whose measurements are themselves doubtful. Over all, the order was right in 84% of the pairs whose measurements differ by over 30%."], "members": [{"member": "C49 TiSi2", "note": "In r²SCAN the path becomes unstable at about 13.7% strain and 22.7 GPa, which is 93% of its highest stress, by a long elastic wave that runs along about (1, 0, 0) in x, y and z and moves the atoms along (0, 0, 1), or else by a phonon at Γ, which is imaginary in the same test. Beyond that the crystal would leave this path. It may fail there, or turn into a less symmetric form that carries more, which wasn't followed.", "r2SCAN": 24.3, "PBEsol": 22.1, "RPBE": 20.5}, {"member": "C49 ZrSi2", "note": "In r²SCAN the path becomes unstable at about 9.5% strain and 15.8 GPa, which is 63% of its highest stress, by a soft phonon at Γ. Beyond that the crystal would leave this path. It may fail there, or turn into a less symmetric form that carries more, which wasn't followed.", "r2SCAN": 25.0, "PBEsol": 23.1, "RPBE": 22.0}, {"member": "C49 HfSi2", "note": "In r²SCAN the path becomes unstable at about 10.2% strain and 17.1 GPa, which is 70% of its highest stress, by a soft phonon at Γ. Beyond that the crystal would leave this path. It may fail there, or turn into a less symmetric form that carries more, which wasn't followed.", "r2SCAN": 24.5, "PBEsol": 22.1, "RPBE": 20.9}], "agreement": {"margin": 0.2, "all methods": {"on_each_member's_sign": {"agree": 3, "disagree": 0}, "on_each_pair's_order": {"agree": 2, "disagree": 0, "too_close_to_tell": 1}}, "PBEsol against r2SCAN": {"on_each_member's_sign": {"agree": 3, "disagree": 0}, "on_each_pair's_order": {"agree": 2, "disagree": 0, "too_close_to_tell": 1}, "mean_difference": -2.17, "mean_absolute_difference_as_percent_of_the_mean_size": 8.8, "mean_absolute_difference_in_changes_between_members_as_percent_of_their_mean_size": 71.4}, "RPBE against r2SCAN": {"on_each_member's_sign": {"agree": 3, "disagree": 0}, "on_each_pair's_order": {"agree": 2, "disagree": 0, "too_close_to_tell": 1}, "mean_difference": -3.47, "mean_absolute_difference_as_percent_of_the_mean_size": 14.1, "mean_absolute_difference_in_changes_between_members_as_percent_of_their_mean_size": 114.3}}}, {"quantity": "the strain at the peak, in per cent", "methods_and_checks": ["The ideal strength is the first peak of the true stress against the engineering strain, along a path that keeps the cell's periodicity and the symmetry that the load leaves. It is an upper bound for a crystal with no defects, and real ones usually fail far below it. Each functional followed its own path in VASP 6.6.1 (a patched build). On the cases calculated so far, the main method missed its check against published measurements, most of them taken from abstracts or at second hand: the limit in tension should be at least the strength of the best whiskers, nanowires and sheets, and was 2.4 times that at the median of 31 axes. But it was over 10% below in 5, mostly fcc metals along [1 1 0], whose measurements are themselves doubtful. Over all, the order was right in 84% of the pairs whose measurements differ by over 30%."], "members": [{"member": "C49 TiSi2", "note": "In r²SCAN the path becomes unstable at about 13.7% strain and 22.7 GPa, which is 93% of its highest stress, by a long elastic wave that runs along about (1, 0, 0) in x, y and z and moves the atoms along (0, 0, 1), or else by a phonon at Γ, which is imaginary in the same test. Beyond that the crystal would leave this path. It may fail there, or turn into a less symmetric form that carries more, which wasn't followed.", "r2SCAN": 17.5, "PBEsol": 17.5, "RPBE": 17.5}, {"member": "C49 ZrSi2", "note": "In r²SCAN the path becomes unstable at about 9.5% strain and 15.8 GPa, which is 63% of its highest stress, by a soft phonon at Γ. Beyond that the crystal would leave this path. It may fail there, or turn into a less symmetric form that carries more, which wasn't followed.", "r2SCAN": 22.5, "PBEsol": 20.0, "RPBE": 22.5}, {"member": "C49 HfSi2", "note": "In r²SCAN the path becomes unstable at about 10.2% strain and 17.1 GPa, which is 70% of its highest stress, by a soft phonon at Γ. Beyond that the crystal would leave this path. It may fail there, or turn into a less symmetric form that carries more, which wasn't followed.", "r2SCAN": 22.5, "PBEsol": 20.0, "RPBE": 21.0}], "agreement": {"margin": 2.0, "all methods": {"on_each_member's_sign": {"agree": 3, "disagree": 0}, "on_each_pair's_order": {"agree": 2, "disagree": 0, "too_close_to_tell": 1}}, "PBEsol against r2SCAN": {"on_each_member's_sign": {"agree": 3, "disagree": 0}, "on_each_pair's_order": {"agree": 2, "disagree": 0, "too_close_to_tell": 1}, "mean_difference": -1.67, "mean_absolute_difference_as_percent_of_the_mean_size": 8.0, "mean_absolute_difference_in_changes_between_members_as_percent_of_their_mean_size": 50.0}, "RPBE against r2SCAN": {"on_each_member's_sign": {"agree": 3, "disagree": 0}, "on_each_pair's_order": {"agree": 2, "disagree": 0, "too_close_to_tell": 1}, "mean_difference": -0.5, "mean_absolute_difference_as_percent_of_the_mean_size": 2.4, "mean_absolute_difference_in_changes_between_members_as_percent_of_their_mean_size": 30.0}}}]}